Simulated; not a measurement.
{"series": "The cleavage of α-cristobalite SiO2", "what_changes": "the plane", "about": "These values are gathered from the members' own records, and the series may have further members that aren't given here. A pair of members is compared in the methods that have both. The methods disagree on it if two put it in opposite orders, each by more than any stated margin, and it's otherwise too close to tell if one is within that margin. Signs are counted likewise. A percentage is null where the mean size is within the margin. Agreement between methods doesn't show that they're right.", "quantities": [{"quantity": "the lowest relaxed work of separation, in J/m²", "methods_and_checks": ["The work of separation is the energy to part the crystal at a cut, per unit area, and so is the sum of the two new faces' energies. The rigid one moves the two sides apart with no atom relaxed, and the traction is its slope with the opening. r²SCAN relaxed a member in VASP 6.6.1 (a patched build), and any other functional is a single point on its structures, strained to its own lattice but for HSE06 and r²SCAN+rVV10. On the cases calculated so far, the main method missed its check against published measurements, most of them taken from abstracts or at second hand: Griffith's toughness was off by 31% (0.18 MPa√m) at the median of 37 measured planes of brittle crystals, and too low in 25, and the order was right in 92% of the pairs whose measurements differ by over 30%. The plane of lowest toughness was one that is seen to cleave most readily in 36 of 47 crystals."], "members": [{"member": "(0 0 1)", "note": "The wider slab's relaxation reaches its held middle, whose bonds changed by up to 0.8% and whose forces reach 0.5 eV/Å. So a thicker slab may give a lower work. Atoms over 2 Å below the wider slab's faces moved by up to 1.2 Å, which in a metastable crystal may begin another phase. Part of the gain would then be the crystal's, and grow with the slab's thickness.", "r2SCAN": 1.642, "PBEsol": 1.34, "r2SCAN+rVV10": 1.791, "HSE06": 1.552}, {"member": "(1 0 0)", "note": "The narrow slab's relaxation reaches its held middle, whose bonds changed by up to 1.3% and whose forces reach 1.1 eV/Å. So a thicker slab may give a lower work. Atoms over 2 Å below the narrow slab's faces moved by up to 1.3 Å, which in a metastable crystal may begin another phase. Part of the gain would then be the crystal's, and grow with the slab's thickness. Even in the plane's own cell, the clean faces are a reconstruction that the search found, and which may need heat to form. Relaxed as they were cut, their work without spin is 0.72 J/m², or 22%, higher. The cut's two faces differ, and charge or a field can pass between them through so thin a slab. The work may then depend on its thickness. The rigid cut has no gap, as is usual for a polar cut, whose work may be much lower with a stepped cut in a larger cell than was searched. The wider slab's relaxation reaches its held middle, whose bonds changed by up to 2.3% and whose forces reach 1.5 eV/Å. So a thicker slab may give a lower work.", "r2SCAN": 2.7, "PBEsol": 2.47, "r2SCAN+rVV10": 2.83, "HSE06": 2.67}, {"member": "(1 0 1)", "note": "The clean slab's relaxation reaches its held middle, whose bonds changed by up to 1.2% and whose forces reach 1.0 eV/Å. So a thicker slab may give a lower work. Atoms over 2 Å below the clean slab's faces moved by up to 2.0 Å, which in a metastable crystal may begin another phase. Part of the gain would then be the crystal's, and grow with the slab's thickness. Even in the plane's own cell, the clean faces are a reconstruction that the search found, and which may need heat to form. Relaxed as they were cut, their work without spin is 1.68 J/m², or 95%, higher.", "r2SCAN": 1.769, "PBEsol": 1.558, "r2SCAN+rVV10": 1.903, "HSE06": 1.697}], "agreement": {"margin": 0.03, "all methods": {"on_each_member's_sign": {"agree": 3, "disagree": 0}, "on_each_pair's_order": {"agree": 3, "disagree": 0}}, "PBEsol against r2SCAN": {"on_each_member's_sign": {"agree": 3, "disagree": 0}, "on_each_pair's_order": {"agree": 3, "disagree": 0}, "mean_difference": -0.248, "mean_absolute_difference_as_percent_of_the_mean_size": 12.2, "mean_absolute_difference_in_changes_between_members_as_percent_of_their_mean_size": 8.6}, "r2SCAN+rVV10 against r2SCAN": {"on_each_member's_sign": {"agree": 3, "disagree": 0}, "on_each_pair's_order": {"agree": 3, "disagree": 0}, "mean_difference": 0.138, "mean_absolute_difference_as_percent_of_the_mean_size": 6.8, "mean_absolute_difference_in_changes_between_members_as_percent_of_their_mean_size": 1.8}, "HSE06 against r2SCAN": {"on_each_member's_sign": {"agree": 3, "disagree": 0}, "on_each_pair's_order": {"agree": 3, "disagree": 0}, "mean_difference": -0.064, "mean_absolute_difference_as_percent_of_the_mean_size": 3.1, "mean_absolute_difference_in_changes_between_members_as_percent_of_their_mean_size": 5.7}}}, {"quantity": "the rigid work of separation, in J/m²", "methods_and_checks": ["The work of separation is the energy to part the crystal at a cut, per unit area, and so is the sum of the two new faces' energies. The rigid one moves the two sides apart with no atom relaxed, and the traction is its slope with the opening. r²SCAN relaxed a member in VASP 6.6.1 (a patched build), and any other functional is a single point on its structures, strained to its own lattice but for HSE06 and r²SCAN+rVV10. On the cases calculated so far, the main method missed its check against published measurements, most of them taken from abstracts or at second hand: Griffith's toughness was off by 31% (0.18 MPa√m) at the median of 37 measured planes of brittle crystals, and too low in 25, and the order was right in 92% of the pairs whose measurements differ by over 30%. The plane of lowest toughness was one that is seen to cleave most readily in 36 of 47 crystals."], "members": [{"member": "(0 0 1)", "note": "The wider slab's relaxation reaches its held middle, whose bonds changed by up to 0.8% and whose forces reach 0.5 eV/Å. So a thicker slab may give a lower work. Atoms over 2 Å below the wider slab's faces moved by up to 1.2 Å, which in a metastable crystal may begin another phase. Part of the gain would then be the crystal's, and grow with the slab's thickness.", "r2SCAN": 6.08, "PBEsol": 5.65, "r2SCAN+rVV10": 6.25}, {"member": "(1 0 0)", "note": "The narrow slab's relaxation reaches its held middle, whose bonds changed by up to 1.3% and whose forces reach 1.1 eV/Å. So a thicker slab may give a lower work. Atoms over 2 Å below the narrow slab's faces moved by up to 1.3 Å, which in a metastable crystal may begin another phase. Part of the gain would then be the crystal's, and grow with the slab's thickness. Even in the plane's own cell, the clean faces are a reconstruction that the search found, and which may need heat to form. Relaxed as they were cut, their work without spin is 0.72 J/m², or 22%, higher. The cut's two faces differ, and charge or a field can pass between them through so thin a slab. The work may then depend on its thickness. The rigid cut has no gap, as is usual for a polar cut, whose work may be much lower with a stepped cut in a larger cell than was searched. The wider slab's relaxation reaches its held middle, whose bonds changed by up to 2.3% and whose forces reach 1.5 eV/Å. So a thicker slab may give a lower work.", "r2SCAN": 6.24, "PBEsol": 6.05, "r2SCAN+rVV10": 6.05}, {"member": "(1 0 1)", "note": "The clean slab's relaxation reaches its held middle, whose bonds changed by up to 1.2% and whose forces reach 1.0 eV/Å. So a thicker slab may give a lower work. Atoms over 2 Å below the clean slab's faces moved by up to 2.0 Å, which in a metastable crystal may begin another phase. Part of the gain would then be the crystal's, and grow with the slab's thickness. Even in the plane's own cell, the clean faces are a reconstruction that the search found, and which may need heat to form. Relaxed as they were cut, their work without spin is 1.68 J/m², or 95%, higher.", "r2SCAN": 4.69, "PBEsol": 4.45, "r2SCAN+rVV10": 4.85}], "agreement": {"margin": 0.03, "all methods": {"on_each_member's_sign": {"agree": 3, "disagree": 0}, "on_each_pair's_order": {"agree": 2, "disagree": 1}}, "PBEsol against r2SCAN": {"on_each_member's_sign": {"agree": 3, "disagree": 0}, "on_each_pair's_order": {"agree": 3, "disagree": 0}, "mean_difference": -0.287, "mean_absolute_difference_as_percent_of_the_mean_size": 5.1, "mean_absolute_difference_in_changes_between_members_as_percent_of_their_mean_size": 15.5}, "r2SCAN+rVV10 against r2SCAN": {"on_each_member's_sign": {"agree": 3, "disagree": 0}, "on_each_pair's_order": {"agree": 2, "disagree": 1}, "mean_difference": 0.0467, "mean_absolute_difference_as_percent_of_the_mean_size": 3.1, "mean_absolute_difference_in_changes_between_members_as_percent_of_their_mean_size": 23.2}}}, {"quantity": "the peak of the rigid traction, in GPa", "methods_and_checks": ["The work of separation is the energy to part the crystal at a cut, per unit area, and so is the sum of the two new faces' energies. The rigid one moves the two sides apart with no atom relaxed, and the traction is its slope with the opening. r²SCAN relaxed a member in VASP 6.6.1 (a patched build), and any other functional is a single point on its structures, strained to its own lattice but for HSE06 and r²SCAN+rVV10. On the cases calculated so far, the main method missed its check against published measurements, most of them taken from abstracts or at second hand: Griffith's toughness was off by 31% (0.18 MPa√m) at the median of 37 measured planes of brittle crystals, and too low in 25, and the order was right in 92% of the pairs whose measurements differ by over 30%. The plane of lowest toughness was one that is seen to cleave most readily in 36 of 47 crystals."], "members": [{"member": "(0 0 1)", "note": "The wider slab's relaxation reaches its held middle, whose bonds changed by up to 0.8% and whose forces reach 0.5 eV/Å. So a thicker slab may give a lower work. Atoms over 2 Å below the wider slab's faces moved by up to 1.2 Å, which in a metastable crystal may begin another phase. Part of the gain would then be the crystal's, and grow with the slab's thickness.", "r2SCAN": 49.2, "PBEsol": 45.2, "r2SCAN+rVV10": 49.6}, {"member": "(1 0 0)", "note": "The narrow slab's relaxation reaches its held middle, whose bonds changed by up to 1.3% and whose forces reach 1.1 eV/Å. So a thicker slab may give a lower work. Atoms over 2 Å below the narrow slab's faces moved by up to 1.3 Å, which in a metastable crystal may begin another phase. Part of the gain would then be the crystal's, and grow with the slab's thickness. Even in the plane's own cell, the clean faces are a reconstruction that the search found, and which may need heat to form. Relaxed as they were cut, their work without spin is 0.72 J/m², or 22%, higher. The cut's two faces differ, and charge or a field can pass between them through so thin a slab. The work may then depend on its thickness. The rigid cut has no gap, as is usual for a polar cut, whose work may be much lower with a stepped cut in a larger cell than was searched. The wider slab's relaxation reaches its held middle, whose bonds changed by up to 2.3% and whose forces reach 1.5 eV/Å. So a thicker slab may give a lower work.", "r2SCAN": 46.7, "PBEsol": 42.6, "r2SCAN+rVV10": 47.1}, {"member": "(1 0 1)", "note": "The clean slab's relaxation reaches its held middle, whose bonds changed by up to 1.2% and whose forces reach 1.0 eV/Å. So a thicker slab may give a lower work. Atoms over 2 Å below the clean slab's faces moved by up to 2.0 Å, which in a metastable crystal may begin another phase. Part of the gain would then be the crystal's, and grow with the slab's thickness. Even in the plane's own cell, the clean faces are a reconstruction that the search found, and which may need heat to form. Relaxed as they were cut, their work without spin is 1.68 J/m², or 95%, higher.", "r2SCAN": 38.1, "PBEsol": 35.3, "r2SCAN+rVV10": 38.6}], "agreement": {"margin": 0.3, "all methods": {"on_each_member's_sign": {"agree": 3, "disagree": 0}, "on_each_pair's_order": {"agree": 3, "disagree": 0}}, "PBEsol against r2SCAN": {"on_each_member's_sign": {"agree": 3, "disagree": 0}, "on_each_pair's_order": {"agree": 3, "disagree": 0}, "mean_difference": -3.63, "mean_absolute_difference_as_percent_of_the_mean_size": 8.1, "mean_absolute_difference_in_changes_between_members_as_percent_of_their_mean_size": 11.7}, "r2SCAN+rVV10 against r2SCAN": {"on_each_member's_sign": {"agree": 3, "disagree": 0}, "on_each_pair's_order": {"agree": 3, "disagree": 0}, "mean_difference": 0.433, "mean_absolute_difference_as_percent_of_the_mean_size": 1.0, "mean_absolute_difference_in_changes_between_members_as_percent_of_their_mean_size": 0.9}}}, {"quantity": "Griffith's toughness at its least, in MPa√m", "methods_and_checks": ["The work of separation is the energy to part the crystal at a cut, per unit area, and so is the sum of the two new faces' energies. The rigid one moves the two sides apart with no atom relaxed, and the traction is its slope with the opening. r²SCAN relaxed a member in VASP 6.6.1 (a patched build), and any other functional is a single point on its structures, strained to its own lattice but for HSE06 and r²SCAN+rVV10. On the cases calculated so far, the main method missed its check against published measurements, most of them taken from abstracts or at second hand: Griffith's toughness was off by 31% (0.18 MPa√m) at the median of 37 measured planes of brittle crystals, and too low in 25, and the order was right in 92% of the pairs whose measurements differ by over 30%. The plane of lowest toughness was one that is seen to cleave most readily in 36 of 47 crystals."], "members": [{"member": "(0 0 1)", "note": "The wider slab's relaxation reaches its held middle, whose bonds changed by up to 0.8% and whose forces reach 0.5 eV/Å. So a thicker slab may give a lower work. Atoms over 2 Å below the wider slab's faces moved by up to 1.2 Å, which in a metastable crystal may begin another phase. Part of the gain would then be the crystal's, and grow with the slab's thickness.", "r2SCAN": 0.315}, {"member": "(1 0 0)", "note": "The narrow slab's relaxation reaches its held middle, whose bonds changed by up to 1.3% and whose forces reach 1.1 eV/Å. So a thicker slab may give a lower work. Atoms over 2 Å below the narrow slab's faces moved by up to 1.3 Å, which in a metastable crystal may begin another phase. Part of the gain would then be the crystal's, and grow with the slab's thickness. Even in the plane's own cell, the clean faces are a reconstruction that the search found, and which may need heat to form. Relaxed as they were cut, their work without spin is 0.72 J/m², or 22%, higher. The cut's two faces differ, and charge or a field can pass between them through so thin a slab. The work may then depend on its thickness. The rigid cut has no gap, as is usual for a polar cut, whose work may be much lower with a stepped cut in a larger cell than was searched. The wider slab's relaxation reaches its held middle, whose bonds changed by up to 2.3% and whose forces reach 1.5 eV/Å. So a thicker slab may give a lower work.", "r2SCAN": 0.403}, {"member": "(1 0 1)", "note": "The clean slab's relaxation reaches its held middle, whose bonds changed by up to 1.2% and whose forces reach 1.0 eV/Å. So a thicker slab may give a lower work. Atoms over 2 Å below the clean slab's faces moved by up to 2.0 Å, which in a metastable crystal may begin another phase. Part of the gain would then be the crystal's, and grow with the slab's thickness. Even in the plane's own cell, the clean faces are a reconstruction that the search found, and which may need heat to form. Relaxed as they were cut, their work without spin is 1.68 J/m², or 95%, higher.", "r2SCAN": 0.337}]}]}